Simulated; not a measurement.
{"series": "Ordered monolayers: R–OH → RO* + H*; bare rutile GeO₂(110); 4.20 molecules per nm²", "what_changes": "the tail", "about": "These values are gathered from the members' own records, and the series may have further members that aren't given here. A pair of members is compared in the methods that have both. The methods disagree on it if two put it in opposite orders, each by more than any stated margin, and it's otherwise too close to tell if one is within that margin. Signs are counted likewise. A percentage is null where the mean size is within the margin. Agreement between methods doesn't show that they're right.", "quantities": [{"quantity": "the energy of the equation, per molecule, in eV", "methods_and_checks": ["Plane-wave PAW DFT in VASP 6.6.1, at 0 K with no vibrations. rev-vdW-DF2 relaxed the structures, and r²SCAN+rVV10, optB88-vdW and BEEF-vdW are single points on those. These calculations missed our marks against measured monolayers, as their changes of work function are off by 69 to 87%, mostly too negative, and their energies are unchecked. A second, harder search of 55 random layers found a packing over 0.1 eV lower for 3 of them, by up to 0.3 eV (16%). It moved their changes of work function, which depend strongly on the packing, by about 0.14 eV (12%) on average, and by up to 1.6 eV."], "members": [{"member": "R = butyl", "note": "Protons moved as it relaxed. In each cell the molecules have given 2 to the face, where by the equation they give 3. The values are of the relaxed structure.", "rev-vdW-DF2": -1.6, "r²SCAN+rVV10": -1.8, "optB88-vdW": -1.78, "BEEF-vdW": -1.09}, {"member": "R = phenyl", "note": "Protons moved as it relaxed. In each cell the molecules have given 2 to the face, where by the equation they give 3. The values are of the relaxed structure.", "rev-vdW-DF2": -1.45, "r²SCAN+rVV10": -1.63, "optB88-vdW": -1.64, "BEEF-vdW": -0.93}, {"member": "R = octyl", "note": "Protons moved as it relaxed. In each cell the molecules have given 2 to the face, where by the equation they give 3. The values are of the relaxed structure.", "rev-vdW-DF2": -1.88, "r²SCAN+rVV10": -2.09, "optB88-vdW": -2.21, "BEEF-vdW": -1.3}, {"member": "R = dodecyl", "note": "Protons moved as it relaxed. In each cell the molecules have given 2 to the face, where by the equation they give 3. The values are of the relaxed structure.", "rev-vdW-DF2": -2.21, "r²SCAN+rVV10": -2.41, "optB88-vdW": -2.66, "BEEF-vdW": -1.54}, {"member": "R = octadecyl", "note": "Protons moved as it relaxed. In each cell the molecules have given 2 to the face, where by the equation they give 3. The values are of the relaxed structure.", "rev-vdW-DF2": -2.71, "r²SCAN+rVV10": -2.93, "optB88-vdW": -3.37, "BEEF-vdW": -1.87}], "agreement": {"margin": 0.1, "all methods": {"on_each_member's_sign": {"agree": 5, "disagree": 0}, "on_each_pair's_order": {"agree": 10, "disagree": 0}}, "r²SCAN+rVV10 against rev-vdW-DF2": {"on_each_member's_sign": {"agree": 5, "disagree": 0}, "on_each_pair's_order": {"agree": 10, "disagree": 0}, "mean_difference": -0.202, "mean_absolute_difference_as_percent_of_the_mean_size": 10.3, "mean_absolute_difference_in_changes_between_members_as_percent_of_their_mean_size": 2.9}, "optB88-vdW against rev-vdW-DF2": {"on_each_member's_sign": {"agree": 5, "disagree": 0}, "on_each_pair's_order": {"agree": 10, "disagree": 0}, "mean_difference": -0.362, "mean_absolute_difference_as_percent_of_the_mean_size": 18.4, "mean_absolute_difference_in_changes_between_members_as_percent_of_their_mean_size": 39.0}, "BEEF-vdW against rev-vdW-DF2": {"on_each_member's_sign": {"agree": 5, "disagree": 0}, "on_each_pair's_order": {"agree": 10, "disagree": 0}, "mean_difference": 0.624, "mean_absolute_difference_as_percent_of_the_mean_size": 31.7, "mean_absolute_difference_in_changes_between_members_as_percent_of_their_mean_size": 25.9}}}, {"quantity": "the change of work function, in eV", "methods_and_checks": ["Plane-wave PAW DFT in VASP 6.6.1, at 0 K with no vibrations. rev-vdW-DF2 relaxed the structures, and r²SCAN+rVV10, optB88-vdW and BEEF-vdW are single points on those. These calculations missed our marks against measured monolayers, as their changes of work function are off by 69 to 87%, mostly too negative, and their energies are unchecked. A second, harder search of 55 random layers found a packing over 0.1 eV lower for 3 of them, by up to 0.3 eV (16%). It moved their changes of work function, which depend strongly on the packing, by about 0.14 eV (12%) on average, and by up to 1.6 eV."], "members": [{"member": "R = butyl", "note": "Protons moved as it relaxed. In each cell the molecules have given 2 to the face, where by the equation they give 3. The values are of the relaxed structure.", "rev-vdW-DF2": -2.22, "r²SCAN+rVV10": -2.27, "optB88-vdW": -2.23, "BEEF-vdW": -2.18}, {"member": "R = phenyl", "note": "Protons moved as it relaxed. In each cell the molecules have given 2 to the face, where by the equation they give 3. The values are of the relaxed structure.", "rev-vdW-DF2": -1.6, "r²SCAN+rVV10": -1.61, "optB88-vdW": -1.6, "BEEF-vdW": -1.54}, {"member": "R = octyl", "note": "Protons moved as it relaxed. In each cell the molecules have given 2 to the face, where by the equation they give 3. The values are of the relaxed structure.", "rev-vdW-DF2": -2.31, "r²SCAN+rVV10": -2.35, "optB88-vdW": -2.31, "BEEF-vdW": -2.26}, {"member": "R = dodecyl", "note": "Protons moved as it relaxed. In each cell the molecules have given 2 to the face, where by the equation they give 3. The values are of the relaxed structure.", "rev-vdW-DF2": -2.23, "r²SCAN+rVV10": -2.27, "optB88-vdW": -2.23, "BEEF-vdW": -2.18}, {"member": "R = octadecyl", "note": "Protons moved as it relaxed. In each cell the molecules have given 2 to the face, where by the equation they give 3. The values are of the relaxed structure.", "rev-vdW-DF2": -2.24, "r²SCAN+rVV10": -2.29, "optB88-vdW": -2.24, "BEEF-vdW": -2.19}], "agreement": {"margin": 0.3, "all methods": {"on_each_member's_sign": {"agree": 5, "disagree": 0}, "on_each_pair's_order": {"agree": 4, "disagree": 0, "too_close_to_tell": 6}}, "r²SCAN+rVV10 against rev-vdW-DF2": {"on_each_member's_sign": {"agree": 5, "disagree": 0}, "on_each_pair's_order": {"agree": 4, "disagree": 0, "too_close_to_tell": 6}, "mean_difference": -0.038, "mean_absolute_difference_as_percent_of_the_mean_size": 1.8, "mean_absolute_difference_in_changes_between_members_as_percent_of_their_mean_size": null}, "optB88-vdW against rev-vdW-DF2": {"on_each_member's_sign": {"agree": 5, "disagree": 0}, "on_each_pair's_order": {"agree": 4, "disagree": 0, "too_close_to_tell": 6}, "mean_difference": -0.002, "mean_absolute_difference_as_percent_of_the_mean_size": 0.1, "mean_absolute_difference_in_changes_between_members_as_percent_of_their_mean_size": null}, "BEEF-vdW against rev-vdW-DF2": {"on_each_member's_sign": {"agree": 5, "disagree": 0}, "on_each_pair's_order": {"agree": 4, "disagree": 0, "too_close_to_tell": 6}, "mean_difference": 0.05, "mean_absolute_difference_as_percent_of_the_mean_size": 2.4, "mean_absolute_difference_in_changes_between_members_as_percent_of_their_mean_size": null}}}]}